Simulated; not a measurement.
{"title": "Electromigration barriers: the Ru vacancy in Ru2Al3", "crystal": {"formula": "Ru2Al3", "structure": "Os2Al3 type", "space group": "I4/mmm (139)", "r²SCAN conventional cell's edges in Å, and its angles": [3.077, 3.077, 14.286, 90.0, 90.0, 90.0]}, "method": "Plane-wave PAW DFT in our DFT code, in a periodic cell of 125 sites, at the perfect crystal's lattice at 0 K, with no spin–orbit coupling or zero-point energy. The learned potential PET-MAD proposed the starting structures, and gives none of the values. Structures and vibrations are r²SCAN's, without spin, with 0.25 eV of Gaussian smearing and k-points about 0.24 Å⁻¹ apart. Energies are single points on an interpolated mesh that is three times as fine, extrapolated from 0.15 eV of smearing to none, each with a search for lower electronic and magnetic states at 0.41 Å⁻¹. PBEsol and RPBE take those structures, scaled to their own volumes of the crystal. The smooth cutoff's middle is 450 eV in r²SCAN and 360 eV in the others. Each energy is corrected to zero pressure, by r²SCAN's stress and bulk modulus.", "lab_check": "This method missed its lab check. The main method differed from the measured values of 12 energies of vacancies' formation and migration by 12% on average; 5 elements' activation energies of self-diffusion by 3% on average; 5 elements' diffusion coefficients at high temperatures by a factor of 6.9 on average (all too low); 7 tracers' activation energies in compounds by 27% on average (5 too high); and 4 tracers' diffusion coefficients in compounds by a factor of 110 on average (all too low). Those are in Al, Co, Cu, Mo, MoSi2, Ni2Si, Ni3Al, NiAl, TiAl and W, and we found no firm value for Ru, Rh or Ir. Only the compounds' tracers were outside our limits. Compounds were taken as exactly stoichiometric, though a slight excess of one element can move their energies by more than these misses.", "our_tests": "In r²SCAN, in five or six crystals of high symmetry, cells of over twice the size moved 24 single defects' formation energies by 2% on average (0.13 eV at most), and 10 vacancies' barriers by 2% (0.08 eV). One of those cells' 9 searches for an interstitial missed its lowest form, by 0.2 eV. Denser k-points moved such energies by under 1% on average, and prefactors by up to threefold. A second search, on another potential, repeated 20 of 20 defects' barriers, and VASP's single points differed on 13 by under 1% on average (0.04 eV at most). A search can still miss a lower form or route. ", "about": "As this defect travels it carries 1 Ru atom the other way. A migration barrier is the highest saddle of the lowest route found on which the defect advances without end, over the lowest form that has the same atoms, which needn't lie on that route. How much it carries depends on its number too, so the activation energy adds its formation energy, with atoms taken from or given to the bulk. That is an effective energy at 300 °C, with the chemical potentials that the bulk's single defects set at the exact composition. Rates are from classical harmonic transition-state theory, with the forms in equilibrium with each other, and are poor for barriers under about 0.15 eV. All methods use r²SCAN's vibrations of all the free atoms, in which any mode under 1.0 THz counts as that, but for a saddle's unstable one. Diffusion is that of a walk on the listed hops. A hop with no prefactor of its own takes that of r²SCAN's limiting one, and a form with no vibrations of its own takes the entropy of r²SCAN's lowest. The walk's count of parallel paths can be threefold off. The temperatures stand for a working chip, an accelerated test and the hottest step in making its wiring, at zero pressure. The current's force isn't calculated here. Lengths are in Å, volumes in Å³, charges in e and moments in μB. Bader charges are rough, and are left out where the program found their basins unstable.", "search": {"about": "The potential tried hops of near atoms of either element into an empty site, and of two in a chain where one alone fell back. The defect had to stay within about 5 Å across, with at most three further misplaced atoms or empty sites. It sought no saddle over 7 eV. r²SCAN screened the likely hops by single points, and refined the lowest routes by climbing-image elastic bands.", "on the potential": {"forms": 32, "elastic bands": 107}, "in r²SCAN": {"single points": 16, "relaxations": 4, "elastic bands": 5}}, "effective formation energy of its lowest form, eV": {"r²SCAN": 2.11, "PBEsol": 2.03, "RPBE": 1.87, "spread": "0.24 eV, or 12% of their mean size"}, "supercell": [[-7.6927, -7.6927, -7.143], [-7.6927, 7.6927, -7.143], [7.6927, -7.6927, -7.143]], "perfect crystal, in r²SCAN": {"Al": {"mean Bader charge": 1.98, "mean Bader volume": 5.53}, "Ru": {"mean Bader charge": -2.96, "mean Bader volume": 25.5}}, "forms, with energies over each method's lowest": [{"form": 1, "energy, eV": {"r²SCAN": 0.0, "PBEsol": 0.0, "RPBE": 0.0}, "in r²SCAN": {"parts": [{"part": "Ru vacancy", "neighbours": {"Al": "4 at 2.40, 4 at 2.72, 1 at 3.01", "Ru": "1 at 3.01, 4 at 3.06"}, "neighbours in the perfect cell": {"Al": "4 at 2.51, 4 at 2.65, 1 at 2.86", "Ru": "1 at 3.02, 4 at 3.08"}, "neighbours' mean Bader charges": {"Al": 1.77, "Ru": -3.16}}], "structure": {"elements, in order": "Al75Ru49", "positions": [[-3.0771, -9.2311, -14.2231], [-3.077, -9.2313, -16.9049], [-3.0772, -9.2311, -11.4949], [-6.1637, -6.1448, -14.2755], [-6.1206, -6.1879, -17.0709], [-6.1731, -6.1353, -11.5067], [-4.6535, -7.655, -7.1829], [-4.6297, -7.6787, -9.9229], [-12.2418, -0.0664, -11.579], [-3.0771, -6.1422, -14.2666], [-3.0771, -6.1939, -17.0529], [-3.0771, -6.1449, -11.5043], [-1.501, -7.6551, -7.1829], [-1.5247, -7.6789, -9.9229], [-9.2977, -0.0664, -11.5791], [1.5419, -7.6712, -7.1534], [1.5471, -7.6905, -9.9173], [-6.1637, -0.0124, -11.5148], [4.6156, -7.6806, -7.1471], [4.6156, -7.6916, -9.9103], [-3.0771, -0.0057, -11.519], [-9.1936, -3.1147, -14.326], [-9.2175, -3.0909, -17.0659], [-9.2977, -3.0107, -11.579], [-7.6834, -4.6249, -7.1323], [-7.7264, -4.5819, -9.9277], [0.0187, -12.3271, -11.5066], [-6.1508, -3.0986, -14.2964], [-6.1456, -3.0793, -17.0603], [-6.1637, -3.0647, -11.5148], [-4.6372, -4.6124, -7.1533], [-4.6178, -4.6071, -9.9172], [-4.6032, -4.6252, -4.3717], [-3.0771, -3.0892, -14.2901], [-3.0771, -3.0782, -17.0534], [-3.0771, -3.0714, -11.5191], [-1.517, -4.6124, -7.1534], [-1.5364, -4.6071, -9.9172], [-1.551, -4.6252, -4.3717], [1.5291, -4.6249, -7.1324], [1.5721, -4.5819, -9.9278], [1.5196, -4.6344, -4.3637], [4.6156, -4.6276, -7.1236], [4.6156, -4.576, -9.9098], [4.6155, -4.6249, -4.3612], [-7.6806, -1.5385, -7.1236], [-7.7323, -1.5386, -9.9099], [0.0093, -9.2312, -11.5041], [-4.6277, -1.5385, -7.1471], [-4.6167, -1.5386, -9.9104], [-4.6099, -1.5385, -4.376], [-1.5266, -1.5385, -7.1471], [-1.5376, -1.5385, -9.9103], [-1.5444, -1.5385, -4.376], [1.5263, -1.5385, -7.1236], [1.5781, -1.5385, -9.9098], [1.5291, -1.5385, -4.3612], [-7.6832, 1.5479, -7.1323], [-7.7264, 1.5049, -9.9278], [0.0188, -6.1353, -11.5066], [-4.6372, 1.5353, -7.1534], [-4.6179, 1.53, -9.9173], [-4.6032, 1.5481, -4.3717], [-1.517, 1.5353, -7.1534], [-1.5365, 1.53, -9.9173], [-1.551, 1.5481, -4.3718], [-0.0034, 0.0215, -0.0103], [-0.0087, 0.0023, -2.7741], [0.0094, -0.0124, -11.5147], [-7.696, 4.5942, -7.1533], [-7.7014, 4.6134, -9.9172], [0.0094, -3.0647, -11.5148], [-4.6536, 4.578, -7.1828], [-4.6296, 4.6018, -9.9229], [-4.5491, 4.682, -4.436], [-3.0773, -9.2313, -8.6426], [-6.134, -6.1744, -19.9118], [-6.1709, -6.1374, -8.6763], [-4.6203, -7.6882, -12.7413], [-4.6162, -7.6923, -15.7406], [-10.7698, 1.5258, -12.8017], [-3.0771, -6.1578, -8.651], [-1.5341, -7.6882, -12.7413], [-9.2307, 0.0005, -8.5976], [1.5444, -7.6882, -12.7661], [-6.1662, -0.0056, -8.6658], [-3.0771, 0.0007, -5.6371], [-3.0772, -0.0009, -8.6518], [-1.5342, -10.7742, -12.7413], [-9.2308, -3.0775, -8.5976], [-7.7129, -4.5954, -12.769], [-7.6761, -4.6322, -15.8194], [1.5443, -10.7742, -12.7661], [-6.1661, -3.0715, -8.6658], [-4.62, -4.6099, -12.7661], [-4.61, -4.6277, -15.8088], [-3.0771, -3.0778, -5.6371], [-3.0771, -3.0763, -8.6518], [-1.5341, -4.6099, -12.7661], [-9.2369, 3.065, -8.6657], [1.5588, -4.5954, -12.7688], [-6.1709, 3.0604, -8.6763], [-3.077, 3.0898, -5.6587], [-3.0772, 3.0808, -8.651], [-7.7054, -1.5386, -12.8017], [-0.0036, -9.2312, -8.6512], [-4.6162, -1.5386, -12.7801], [3.078, -9.2313, -8.6518], [-1.538, -1.5386, -12.7801], [-1.5396, -1.5385, -1.5088], [1.5512, -1.5385, -12.8016], [1.542, -1.5385, -1.5081], [-7.7129, 1.5183, -12.769], [0.0166, -6.1375, -8.6763], [-4.6201, 1.5328, -12.7661], [3.0826, -6.1421, -8.6657], [-1.5342, 1.5328, -12.766], [-1.5442, 1.5506, -1.5226], [-0.0059, 0.0045, -5.6231], [0.0118, -0.0056, -8.6658], [-0.0059, -3.0815, -5.6231], [0.0119, -3.0715, -8.6658], [3.0725, -3.0815, -5.5983], [3.0766, -3.0775, -8.5977]]}}}, {"form": 2, "energy, eV": {"r²SCAN": 1.19, "PBEsol": 1.16, "RPBE": 1.08}, "in r²SCAN": {"parts": [{"part": "Al vacancy", "site's multiplicity and symmetry": "4, 4mm"}, "Al on Ru's site"], "the parts' distances from each other, from an antisite's lattice site": [2.51]}}, {"form": 3, "energy, eV": {"r²SCAN": 1.33, "PBEsol": 1.2, "RPBE": 1.13}, "in r²SCAN": {"parts": ["Ru vacancy", "Al on Ru's site", {"part": "Ru on Al's site", "site's multiplicity and symmetry": "4, 4mm"}], "the parts' distances from each other, from an antisite's lattice site": [3.08, 2.51, 2.51]}}, {"form": 4, "energy, eV": {"r²SCAN": 1.98, "PBEsol": 1.83, "RPBE": 1.73}, "in r²SCAN": {"parts": [{"part": "Al vacancy", "site's multiplicity and symmetry": "4, 4mm"}, "Al on Ru's site", "Al on Ru's site", {"part": "Ru on Al's site", "site's multiplicity and symmetry": "4, 4mm"}], "the parts' distances from each other, from an antisite's lattice site": [2.51, 2.51, 3.08, 3.08, 2.51, 2.51]}}], "hops, with energies likewise": [{"hop": 1, "from form": 2, "to form": 1, "moves": ["Al goes 2.15 Å, from Ru's site to Al's site"], "saddle, eV": {"r²SCAN": 1.2, "PBEsol": 1.12, "RPBE": 1.04}}, {"hop": 2, "from form": 1, "to form": 1, "moves": ["Ru goes 3.0 Å along about ⟨001⟩, from Ru's site to Ru's site"], "saddle, eV": {"r²SCAN": 2.17, "PBEsol": 2.14, "RPBE": 1.98}}, {"hop": 3, "from form": 3, "to form": 4, "moves": ["Al goes 2.1 Å, from Al's site to Ru's site"], "saddle, eV": {"r²SCAN": 2.17, "PBEsol": 1.96, "RPBE": 1.84}}, {"hop": 4, "from form": 3, "to form": 2, "moves": ["Ru goes 2.24 Å, from Al's site to Ru's site"], "saddle, eV": {"r²SCAN": 2.61, "PBEsol": 2.47, "RPBE": 2.3}, "r²SCAN Vineyard prefactor from form 1, THz": 3.2}, {"hop": 5, "from form": 1, "to form": 1, "moves": ["Ru goes 4.76 Å along about ⟨-221⟩, from Ru's site to Ru's site"], "saddle, eV": {"r²SCAN": 6.62, "PBEsol": 6.53, "RPBE": 6.02}, "r²SCAN Vineyard prefactor from form 1, THz": 0.91}], "directions": {"in the basal plane": {"the hops in one period of r²SCAN's route, each in some orientation and sense": [4, 1, 1, 4, 3, 3], "limiting hop": {"r²SCAN": 4, "PBEsol": 4, "RPBE": 4}, "migration barrier, eV": {"r²SCAN": 2.61, "PBEsol": 2.47, "RPBE": 2.3, "spread": "0.32 eV, or 13% of their mean size"}, "activation energy, with its formation, eV": {"r²SCAN": 4.73, "PBEsol": 4.5, "RPBE": 4.17, "spread": "0.56 eV, or 12% of their mean size"}, "r²SCAN migration volume": 0.9, "rates": {"r²SCAN unstable mode, i THz": 3.3, "r²SCAN Vineyard prefactor from form 1, in the fixed cell, THz": 3.2, "prefactor with thermal expansion, as used, THz": 4.5, "log10 of the passages over one such saddle each way, per second, over the number of defects in the lowest form": {"100 °C": {"r²SCAN": -22.7, "PBEsol": -20.7, "RPBE": -18.4, "spread": 4.3}, "300 °C": {"r²SCAN": -10.3, "PBEsol": -9.1, "RPBE": -7.6, "spread": 2.7}, "400 °C": {"r²SCAN": -6.9, "PBEsol": -5.8, "RPBE": -4.6, "spread": 2.3}}}, "log10 of the defect's own diffusion coefficient at 300 °C, in cm²/s": {"r²SCAN": -25.4, "PBEsol": -24.1, "RPBE": -22.6}, "limiting saddle, in r²SCAN": {"moving atoms": [{"element": "Ru", "off the straight line": 0.05, "neighbours": {"Al": "1 at 2.45, 1 at 2.50, 1 at 2.51, 1 at 2.58, 1 at 2.62, 1 at 3.05", "Ru": "1 at 2.70"}, "Bader charge": -2.5, "Bader volume": 27.7}], "structure": {"elements, in order": "Al75Ru49", "positions": [[-3.0599, -9.2639, -14.2582], [-3.1803, -9.0487, -17.0431], [-3.0723, -9.2507, -11.5288], [-6.1891, -6.127, -14.2647], [-6.0109, -6.2556, -17.142], [-6.1567, -6.1583, -11.4887], [-4.7285, -7.6471, -7.2548], [-4.607, -7.7114, -9.9243], [-10.8273, -1.6228, -12.9293], [-3.0455, -6.1143, -14.2249], [-3.1212, -6.2317, -16.9456], [-3.0685, -6.144, -11.4925], [-1.4713, -7.6501, -7.1835], [-1.5486, -7.712, -9.8987], [-9.1303, -0.0052, -11.4557], [1.5359, -7.697, -7.1586], [1.5471, -7.6896, -9.9191], [-6.1686, -0.0067, -11.5237], [4.6173, -7.6864, -7.1523], [4.6142, -7.6859, -9.9123], [-3.0789, -0.0001, -11.5334], [-9.1066, -3.1952, -14.3628], [-9.2228, -3.0878, -17.0647], [-9.1711, -3.1067, -11.4422], [-7.7023, -4.6014, -7.1463], [-7.6915, -4.6147, -9.9072], [0.0219, -12.3366, -11.5034], [-6.1472, -3.0968, -14.3006], [-6.1281, -3.0853, -17.0745], [-6.1558, -3.0604, -11.5115], [-4.6712, -4.5876, -7.1622], [-4.6147, -4.5997, -9.9169], [-4.5876, -4.6258, -4.4081], [-3.0753, -3.0891, -14.2851], [-3.0801, -3.0947, -17.0558], [-3.0744, -3.0625, -11.5091], [-1.4713, -4.5331, -7.2013], [-1.5249, -4.5889, -9.9239], [-1.6544, -4.7061, -4.3998], [1.5287, -4.5887, -7.1516], [1.5143, -4.6402, -9.8948], [1.5245, -4.6247, -4.3683], [4.6115, -4.5938, -7.1538], [4.61, -4.6071, -9.9094], [4.6084, -4.6197, -4.3786], [-7.6823, -1.5477, -7.1249], [-7.6802, -1.5266, -9.8837], [0.0106, -9.2367, -11.5005], [-4.6404, -1.531, -7.1529], [-4.6124, -1.5301, -9.9131], [-4.6055, -1.5321, -4.378], [-1.5036, -1.5308, -7.162], [-1.5332, -1.5266, -9.9201], [-1.5579, -1.5383, -4.3791], [1.4992, -1.5659, -7.121], [1.635, -1.4179, -9.9652], [1.516, -1.5525, -4.3542], [-7.6941, 1.548, -7.1263], [-7.7084, 1.552, -9.8988], [-0.0079, -6.1594, -11.4983], [-4.6233, 1.5451, -7.151], [-4.6161, 1.5298, -9.9211], [-4.6038, 1.5528, -4.382], [-1.5143, 1.5436, -7.1609], [-1.545, 1.5303, -9.9276], [-1.5533, 1.5545, -4.3823], [-0.0168, 0.0026, -0.0165], [-0.0245, -0.0018, -2.7864], [-0.0034, 0.0086, -11.5323], [-7.6787, 4.6285, -7.1369], [-7.7394, 4.5846, -9.9416], [0.0494, -3.0252, -11.5019], [-4.7484, 4.5117, -7.2121], [-4.6146, 4.6141, -9.9176], [-4.6992, 4.5437, -4.2905], [-3.0719, -9.2514, -8.5215], [-6.1688, -6.1666, -19.9445], [-6.1716, -6.1406, -8.6858], [-4.6146, -7.6978, -12.7024], [-4.6176, -7.6746, -15.5737], [-11.3927, 0.6705, -12.1159], [-3.0809, -6.1499, -8.5947], [-1.5399, -7.6953, -12.7346], [-9.2158, -0.0048, -8.5888], [1.5404, -7.6831, -12.7655], [-6.1564, 0.0056, -8.6572], [-3.0764, 0.0223, -5.652], [-3.0696, 0.0015, -8.6526], [-1.5311, -10.7767, -12.7699], [-9.2626, -3.0345, -8.7095], [-7.6908, -4.6086, -12.7676], [-7.6515, -4.6544, -15.8638], [1.5505, -10.7777, -12.77], [-6.1643, -3.067, -8.6672], [-4.6155, -4.6108, -12.7426], [-4.6217, -4.6299, -15.7767], [-3.082, -3.0819, -5.6541], [-3.0753, -3.0777, -8.643], [-1.5242, -4.5962, -12.7426], [-9.2486, 3.0629, -8.6492], [1.5322, -4.609, -12.7711], [-6.1778, 3.0637, -8.6837], [-3.078, 3.1872, -5.6203], [-3.0776, 3.0779, -8.6524], [-7.739, -1.551, -12.7967], [0.0094, -9.2429, -8.6613], [-4.6152, -1.5368, -12.7876], [3.0827, -9.2327, -8.6606], [-1.5152, -1.5373, -12.781], [-1.5428, -1.5459, -1.5169], [1.6968, -1.4573, -12.7357], [1.5182, -1.5497, -1.5319], [-7.7432, 1.5271, -12.7814], [-0.0084, -6.15, -8.6511], [-4.638, 1.5377, -12.7814], [3.077, -6.1423, -8.6514], [-1.5518, 1.5434, -12.7825], [-1.5449, 1.552, -1.5222], [-0.0104, 0.0013, -5.6232], [0.0404, 0.0105, -8.6884], [-0.0329, -3.1055, -5.6122], [0.0312, -3.0397, -8.6966], [3.066, -3.084, -5.6278], [3.0749, -3.0306, -8.7005]]}}}, "along c": {"the hops in one period of r²SCAN's route, each in some orientation and sense": [5, 2], "limiting hop": {"r²SCAN": 5, "PBEsol": 5, "RPBE": 5}, "migration barrier, eV": {"r²SCAN": 6.62, "PBEsol": 6.53, "RPBE": 6.02, "spread": "0.60 eV, or 9% of their mean size"}, "activation energy, with its formation, eV": {"r²SCAN": 8.73, "PBEsol": 8.55, "RPBE": 7.9, "spread": "0.84 eV, or 10% of their mean size"}, "r²SCAN migration volume": 18.5, "rates": {"r²SCAN unstable mode, i THz": 3.6, "r²SCAN Vineyard prefactor from form 1, in the fixed cell, THz": 0.91, "prefactor with thermal expansion, as used, THz": 1200.0, "log10 of the passages over one such saddle each way, per second, over the number of defects in the lowest form": {"100 °C": {"r²SCAN": -74.3, "PBEsol": -73.1, "RPBE": -66.3, "spread": 8.0}, "300 °C": {"r²SCAN": -43.1, "PBEsol": -42.3, "RPBE": -37.9, "spread": 5.2}, "400 °C": {"r²SCAN": -34.5, "PBEsol": -33.8, "RPBE": -30.0, "spread": 4.5}}}, "log10 of the defect's own diffusion coefficient at 300 °C, in cm²/s": {"r²SCAN": -57.1, "PBEsol": -56.3, "RPBE": -51.9}, "limiting saddle, in r²SCAN": {"moving atoms": [{"element": "Ru", "off the straight line": 0.0, "neighbours": {"Al": "2 at 2.09, 4 at 2.51"}, "Bader charge": -3.19, "Bader volume": 28.1}], "structure": {"elements, in order": "Al75Ru49", "positions": [[-3.0464, -9.2619, -14.1481], [-2.6284, -9.6799, -16.675], [-3.0713, -9.2371, -11.4697], [-6.1925, -6.1158, -14.2109], [-6.0498, -6.2585, -16.8506], [-6.1729, -6.1354, -11.4963], [-4.6463, -7.662, -7.2809], [-4.6215, -7.6868, -9.9593], [-12.757, 0.4488, -11.897], [-3.0462, -6.1137, -14.2441], [-3.1716, -6.1984, -17.0229], [-3.0477, -6.1305, -11.5028], [-1.4981, -7.6618, -7.1849], [-1.5149, -7.6633, -9.9262], [-9.2756, -0.0945, -11.5491], [1.5361, -7.6679, -7.1477], [1.5495, -7.6792, -9.9133], [-6.1709, -0.0175, -11.5101], [4.6243, -7.684, -7.143], [4.6111, -7.6935, -9.9123], [-3.0779, -0.0045, -11.5167], [-9.1929, -3.1154, -14.3611], [-9.2125, -3.0958, -17.0758], [-9.3356, -2.9727, -11.7214], [-7.6927, -4.6156, -7.143], [-7.7142, -4.5941, -9.9715], [0.0215, -12.3298, -11.4575], [-6.162, -3.0849, -14.286], [-6.1495, -3.0626, -17.0487], [-6.1397, -3.0724, -11.5233], [-4.5895, -4.5695, -7.203], [-4.6006, -4.6054, -9.9454], [-4.666, -4.5978, -4.3982], [-3.0523, -3.0795, -14.2813], [-3.0945, -3.0938, -17.0619], [-3.0635, -3.0661, -11.5158], [-1.5203, -4.6141, -7.1576], [-1.5086, -4.5898, -9.9238], [-1.5794, -4.653, -4.3608], [1.5202, -4.6172, -7.1284], [1.5794, -4.5782, -9.9251], [1.5086, -4.6414, -4.3622], [4.5895, -4.6616, -7.083], [4.666, -4.6334, -9.8878], [4.6006, -4.6258, -4.3406], [-7.6467, -1.5124, -7.083], [-7.6749, -1.5889, -9.8878], [0.0102, -9.2162, -11.4836], [-4.6243, -1.5472, -7.143], [-4.6148, -1.534, -9.9123], [-4.6111, -1.5377, -4.3737], [-1.5361, -1.5633, -7.1383], [-1.5218, -1.521, -9.9189], [-1.5495, -1.552, -4.3727], [1.4981, -1.5694, -7.1011], [1.5828, -1.444, -9.8799], [1.5149, -1.5679, -4.3598], [-7.6912, 1.5568, -7.1284], [-7.7301, 1.4977, -9.9252], [0.0258, -6.1242, -11.5052], [-4.6404, 1.541, -7.1477], [-4.6291, 1.5276, -9.9132], [-4.5981, 1.5553, -4.3671], [-1.5307, 1.5464, -7.143], [-1.553, 1.5339, -9.9057], [-1.5432, 1.5241, -4.3803], [-0.0461, -0.0261, -0.06], [-0.0102, -0.015, -2.8024], [-0.0178, 0.0504, -11.5412], [-7.6943, 4.5973, -7.1576], [-7.7184, 4.5857, -9.9238], [0.0374, -3.0362, -11.5039], [-4.6465, 4.5752, -7.1849], [-4.645, 4.592, -9.9262], [-4.5211, 4.66, -4.4061], [-3.0788, -9.2295, -8.6737], [-6.3209, -5.9874, -20.1969], [-6.1563, -6.152, -8.7548], [-4.6139, -7.6944, -12.7553], [-3.8464, -8.462, -17.8575], [-10.8135, 1.517, -12.817], [-3.0645, -6.1484, -8.6737], [-1.5328, -7.6801, -12.7553], [-9.2528, -0.0438, -8.612], [1.5502, -7.6719, -12.755], [-6.1718, -0.0063, -8.6493], [-3.0783, -0.0122, -5.6384], [-3.0893, -0.0012, -8.6476], [-1.5364, -10.7719, -12.6742], [-9.0645, -3.2438, -8.3752], [-7.7158, -4.5925, -12.7612], [-7.6696, -4.6387, -15.8109], [1.5294, -10.7513, -12.7615], [-6.1357, -3.0862, -8.6676], [-4.606, -4.6207, -12.7759], [-4.6219, -4.6049, -15.7621], [-3.0834, -3.0947, -5.6367], [-3.0563, -3.0654, -8.674], [-1.5094, -4.5906, -12.76], [-9.2666, 3.0335, -8.6729], [1.5739, -4.572, -12.7561], [-6.1833, 3.0521, -8.669], [-3.0708, 3.0664, -5.6669], [-3.0867, 3.0822, -8.6531], [-7.682, -1.5448, -12.8099], [-0.0051, -9.2216, -8.6531], [-4.6033, -1.5373, -12.7814], [3.0783, -9.2189, -8.6476], [-1.5209, -1.5322, -12.7797], [-1.5501, -1.5593, -1.531], [1.5601, -1.4948, -12.8171], [1.5328, -1.5511, -1.5306], [-7.7363, 1.5032, -12.7561], [0.025, -6.125, -8.669], [-4.6364, 1.5269, -12.755], [3.0834, -6.1365, -8.6493], [-1.557, 1.5477, -12.7614], [-1.5294, 1.5201, -1.5245], [0.0051, -0.0096, -5.6329], [-0.0107, 0.0063, -8.6191], [-0.025, -3.1062, -5.617], [0.0436, -3.0417, -8.6729], [3.0645, -3.0828, -5.6123], [3.1208, -3.0555, -8.6119]]}}}}, "for reference, copper's vacancy, calculated alike": {"migration barrier, eV": {"r²SCAN": 0.81, "PBEsol": 0.82, "RPBE": 0.69}, "activation energy, with its formation, eV": {"r²SCAN": 1.96, "PBEsol": 2.07, "RPBE": 1.68}}, "doubts": ["Some of these results are doubtful; see the notes after them."], "notes_on_the_results": {"doubts": ["The potential's search left paths untried or unsettled that might be lower along c.", "Among the single defects, which set the chemical potentials: The search found other magnetic states, lower by up to 0.53 eV in r²SCAN, 0.19 eV in PBEsol and 0.26 eV in RPBE. Their energies are used, but their structures weren't relaxed again. r²SCAN tends to overstate metals' magnetism."]}, "run_times": ["r²SCAN relaxation of the crystal, and its stresses in each functional, in our DFT code (5 atoms): 140 s on 16 vCPUs (AMD EPYC).", "r²SCAN relaxation in our DFT code, 4 runs (124 to 125 atoms): 15 to 73 s each on 16 vCPUs (AMD EPYC).", "r²SCAN single point, with a search for lower electronic states, in our DFT code (125 atoms): 204 s on 16 vCPUs (AMD EPYC).", "PBEsol single point, with a search for lower electronic states, in our DFT code, 10 runs (124 to 125 atoms): 13 to 21 s each on one H200.", "RPBE single point, with a search for lower electronic states, in our DFT code, 10 runs (124 to 125 atoms): 14 to 23 s each on one H200.", "r²SCAN vibrations in our DFT code, 5 runs (124 to 125 atoms): 15 to 659 s each on one H200.", "search for forms and paths on a learned potential (124 atoms): 1,010 s on 16 vCPUs (AMD EPYC).", "r²SCAN single points on proposed structures in our DFT code, 3 runs (124 atoms): 130 to 235 s each on 16 vCPUs (AMD EPYC).", "r²SCAN relaxation in our DFT code (124 atoms): 9 s on one H200.", "r²SCAN climbing-image elastic band in our DFT code, 5 runs (124 atoms): 268 to 655 s each on 16 vCPUs (AMD EPYC).", "r²SCAN single point, with a search for lower electronic states, in our DFT code, 8 runs (124 atoms): 18 to 31 s each on one H200.", "r²SCAN single point, with a search for lower electronic states, in our DFT code (124 atoms): 24 s on one H100."]}